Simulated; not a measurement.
{"reaction": "SiCl(CH3)3 + C6H5OH → Si(CH3)3(OC6H5) + HCl", "site": "C6H5OH stands for a phenolic hydroxyl. The surface is an oxidised carbon mask, or a resist.", "what": "Exchange. It breaks Si–Cl and H–O, and makes Si–O and H–Cl.", "about": "In area-selective deposition, unwanted growth often starts at a few sites or flaws of the surface that should stay bare. This is one first reaction at such a site, of a precursor, a fragment of one, an inhibitor, a co-reactant or a by-product. The second reactant is a small molecule that stands for one site of a surface, and its other groups only cap the bonds that would go on into the solid. It's free in the gas, so it lacks the solid's stiffness, crowding and neighbouring sites, and a cap that bends round and binds can set a value or a trend. Each molecule is taken as a monomer, though some dimerise, as many of Al's do. The entropies and rates are those of two free molecules, so they don't give a chance of sticking to a surface. The reaction was listed by rule, so the same pair may react faster in another way, and its molecules may never have been made. A complex may be held by a cap, and needn't be the lowest. Formulas show which atoms were joined at the start, and no multiple bonds.", "method": {"program": "PySCF 2.15.1, in Gaussian basis sets with density fitting. Elements beyond Kr have scalar-relativistic core potentials, and lighter ones no relativity.", "search": "The learned potential OrbMol-v2 searched each molecule's shapes, conformers and spins. It sought the path from random guesses with the bonds half made, and by drawing the free molecules together, and followed each saddle down on both sides. Isomers of one complex are taken to interconvert freely.", "structures": "The lowest few forms of each molecule and the lowest path's saddles were relaxed in ωB97X-D3(BJ), in def2-TZVP with def2-SVP on C and H. So were that path's intermediates, and the reactants' complex and the deepest one where the potential binds them by over 34 kJ/mol, in one whole spin. That functional also gave the harmonic vibrations (by finite differences), the dipoles, the Mayer bond orders and the Hirshfeld charges, whose free atoms are spherical, spin-restricted Hartree–Fock ones.", "energies": "Single points on those structures in def2-TZVPD, with no counterpoise correction. ωB97M-V is the main method, and each molecule has the spin that is lowest in it. Open shells are unrestricted, and so is a singlet saddle, pair's complex or molecule with a partly filled d shell, where ωB97X-D3(BJ) finds that lower. Those states were tested for stability only in that functional, from which the others start. The d⁰ molecules of Cr, Ru and Os were tested too, unless a doubt says otherwise, but are taken as open shells only where all four functionals prefer that by 8 kJ/mol or more, since exact exchange favours it. Other singlet molecules are restricted and untested. r²SCAN has no exact exchange, and usually puts barriers too low. Spin–orbit coupling is left out, but for the levels of free O, OH and halogen atoms, which are from separate first-order PBE0 runs in our DFT code.", "thermal_terms": "Ideal gases at 1 bar, of rigid rotors with unscaled harmonic vibrations, each in one conformer. The entropy of modes under about 100 cm⁻¹ is damped by Grimme's formula. All the methods share these terms.", "rates": "Transition-state theory from the free reactants over each saddle, with Eckart's tunnelling. That is in series with their meeting, as hard spheres 5 Å across, and with the products' parting, by detailed balance with such a meeting (or for a single product, with its falling apart at kT/h). They're forward rates, in the limit of high pressure, with any complex in a steady state. An error of 10 kJ/mol changes one eightfold at 300 °C. The shared entropies' error can be tenfold too, and isn't in the spread."}, "known_errors": ["Against measurements on small molecules, ωB97M-V missed three of our five marks. Its reaction enthalpies are off by 7 kJ/mol on average (8%) in 27 cases with no transition metal, which passed, and by 20 (24%) in 14 with one, which missed. Its 16 rates of abstraction are off threefold on average, which passed. Its 12 other rates are off twentyfold, and their changes between like cases by 106%, which missed. The worst are its only two of transition metals: Ti(NMe2)4 with NH3 is ten million times too slow, for no known reason, and Fe(CO)4 with H2, which changes spin, 20,000 times too fast. Its 20 activation energies are off by 7 kJ/mol (42%), which missed. In that order CCSD(T), which lacks that Ti case, is off by 6%, 16%, elevenfold, eightfold and 21%. Four more cases have no calculated rate. Nearly all the rates are of silanes and germanes, and none is of Mo, W, Ru, Rh or Ir, nor of an exchange between centres, a silylation, an addition to an oxo or a transfer of O.", "In 47 random cases with a rate, most of them small, a separate search from other random starts gave one over ten times higher in 1 (2%), by 300,000 times, and over ten times lower in 2.", "DFT refines only the potential's lowest saddle for a stage, unless that fails. ", "No site's model was checked against a measurement on a surface. So a small difference between two sites may be chance."], "molecules": {"SiCl(CH3)3": {"spin": "singlet", "reacting_bonds": ["Si–Cl 2.08 Å, order 1.09"], "charges_e": ["Si +0.39"], "dipole_D": 2.32, "symmetry_number": 3}, "C6H5OH": {"spin": "singlet", "reacting_bonds": ["H–O 0.96 Å, order 0.96"], "dipole_D": 1.35, "symmetry_number": 1}, "Si(CH3)3(OC6H5)": {"spin": "singlet", "reacting_bonds": ["Si–O 1.67 Å, order 1.07"], "charges_e": ["Si +0.44"], "dipole_D": 1.3, "symmetry_number": 1}, "HCl": {"spin": "singlet", "reacting_bonds": ["H–Cl 1.28 Å, order 0.99"], "dipole_D": 1.26, "symmetry_number": 1}}, "reaction_enthalpy_at_298_K_kJ_mol": {"ωB97M-V": 5.2, "PW6B95-D3(BJ)": 8.4, "PBE0-D3(BJ)": 12.7, "r²SCAN-D4": 9.0, "range": "7.5 kJ/mol, 85% of their mean size", "signs": "agree"}, "of_which_zero_point_kJ_mol": -11.0, "reaction_entropy_at_298_K_J_mol_K": -26.5, "ωB97M-V_reaction_free_energy_at_1_bar_kJ_mol": {"100 °C": 15.9, "200 °C": 19.7, "300 °C": 23.5, "400 °C": 27.4}, "paths": [{"whole_spin": "singlet", "tries": 160, "path": "The lowest found. A lower one may exist.", "stages": [{"saddle_between": "the reactants' complex and the products' complex, by descents on the potential, whose saddle is like this one", "imaginary_mode_cm-1": "174i", "enthalpy_over_the_free_reactants_at_298_K_kJ_mol": {"ωB97M-V": 103.9, "PW6B95-D3(BJ)": 108.3, "PBE0-D3(BJ)": 107.6, "r²SCAN-D4": 106.9, "range": "4.4 kJ/mol, 4% of their mean size", "signs": "agree"}, "of_which_zero_point_kJ_mol": 4.7, "entropy_at_298_K_J_mol_K": -181.6, "parting": ["Si–Cl 2.43 Å, order 0.65", "H–O 0.99 Å, order 0.82"], "forming": ["Si–O 2.08 Å, order 0.46", "H–Cl 1.95 Å, order 0.18"], "charge_on_the_first_reactants_atoms_e": -0.18, "structure_Å": "C 0.00 0.00 0.00; H -0.49 0.98 0.11; H -0.76 -0.71 -0.36; H 0.79 0.05 -0.76; Si 0.66 -0.57 1.65; C 2.27 0.14 2.27; H 2.09 1.14 2.71; H 2.68 -0.50 3.06; H 3.01 0.21 1.47; C -0.68 0.08 2.81; H -0.70 1.18 2.67; H -0.47 -0.11 3.88; H -1.68 -0.30 2.58; Cl 1.83 -2.31 0.43; O 0.45 -2.35 2.72; H 1.02 -2.88 2.12; C -0.83 -2.93 2.84; C -1.42 -2.95 4.09; H -0.89 -2.54 4.95; C -2.70 -3.50 4.22; H -3.18 -3.52 5.21; C -3.36 -4.02 3.11; H -4.36 -4.45 3.22; C -2.74 -4.00 1.86; H -3.25 -4.41 0.99; C -1.46 -3.45 1.71; H -0.96 -3.42 0.74"}]}], "rates": {"°C": [100, 200, 300, 400], "log10_rate_constant_cm3_per_molecule_and_s": {"ωB97M-V": [-30.6, -27.5, -25.4, -24.0], "PW6B95-D3(BJ)": [-31.2, -28.0, -25.8, -24.3], "PBE0-D3(BJ)": [-31.1, -27.9, -25.8, -24.3], "r²SCAN-D4": [-31.0, -27.8, -25.7, -24.2], "range": [0.6, 0.5, 0.4, 0.3]}, "ωB97M-V_log10_chance_per_collision": [-21.1, -18.0, -16.0, -14.6], "ωB97M-V_limited_at_300_°C_by": "a saddle", "ωB97M-V_tunnelling_factor_at_the_highest_saddle": [1.0, 1.0, 1.0, 1.0]}, "run_times": ["search over shapes, conformers and spins, with the learned potential OrbMol-v2, 3 runs (2 to 14 atoms): 10 to 37 s each on 4 vCPUs (AMD EPYC).", "ωB97X-D3(BJ) relaxations and vibrations, and single points in four functionals, in PySCF, 2 runs (14 to 25 atoms): 279 to 2,270 s each on 8 vCPUs (AMD EPYC, Intel Xeon).", "ωB97X-D3(BJ) relaxations and vibrations, and single points in four functionals, in PySCF, 2 runs (2 to 13 atoms): 8 to 454 s each on 4 vCPUs (AMD EPYC, Intel Xeon).", "search over shapes, conformers and spins, with the learned potential OrbMol-v2 (25 atoms): 60 s on 16 vCPUs (Intel Xeon).", "search for a reaction's path, with the learned potential OrbMol-v2, 2 runs (27 atoms): 951 to 1,365 s each on 16 vCPUs (AMD EPYC).", "ωB97X-D3(BJ) saddle search and vibrations, and single points in four functionals, in PySCF (27 atoms): 1,598 s on 16 vCPUs (AMD EPYC)."]}